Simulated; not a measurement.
{"property": "nucleation of a metal on a surface: a small cluster, flat against heaped", "metal": "Nb", "atoms": 2, "substrate": "bare tetragonal W₂N(001), of the β-Mo₂N type", "series": ["Nb clusters on bare tetragonal W₂N(001), of the β-Mo₂N type, by the number of atoms", "Clusters of 2 atoms on bare tetragonal W₂N(001), of the β-Mo₂N type, by the metal", "Clusters of 2 Nb atoms, by the substrate"], "slab": "The slab was cut from the bulk crystal, with 4 atomic layers. The lowest 2 are held at the bulk's places. Its cell has 96 atoms. This ordered crystal is a model of the cubic phase, whose N atoms are disordered. So a structure in which the slab's atoms have moved far can count some of that gain as binding.", "method": "Plane-wave PAW DFT, with a dipole correction, a 3×3 k-mesh and 0.15 eV of Gaussian smearing, from which the energies are extrapolated to none. PBEsol (cutoff 510 eV) chose the structures. r²SCAN+rVV10 (510 eV) and RPBE (510 eV) relaxed those again wherever they give a value, with no wider search. All are on r²SCAN+rVV10's lattice. In the DFT code each final energy had a search for lower electronic states with collinear spins, which doesn't try every magnetic order. There is no spin–orbit, zero-point or thermal term, and no vibrations were calculated. The free atom is in each method's lowest state, which needn't be the real atom's.", "search": "The learned potentials PET-MAD-S v1.6.0 and PET-OMat-S v1.0.0 (with D3) and a third one relaxed 350 random, grown and altered starts, and any that split or came within 4.3 Å of its periodic image was dropped. PBEsol at 450 eV on a 2×2 k-mesh shifted off Γ began to relax 10 of their low structures, and went on with 5, of which 3 had the full settings. A potential also chose some of the relaxations' steps, but every structure here ends on DFT's own forces (at most 0.06 eV/Å, or 0.08 in the other relaxed methods). In r²SCAN+rVV10 the lone adatom is a lower one, at another site or spin than the one that is printed, from a separate search for its diffusion in the same cell. The clusters had no such search, so that is left out of the agreement on the binding's sign.", "definitions": "A cluster is heaped if an atom sits on top of others, or stands over 1.2 Å above one and clearly further from the slab, so an upright one counts. Any other is called flat, and can be tilted, puckered or even three-dimensional. Either may be a saddle. One under which a bond of the slab has parted counts apart, as reacted. Reactions, alloying and defects weren't searched for. But for their difference, the energies are of the lower of flat and heaped, and a positive binding is a gain.", "known_errors": "This method missed our own marks against measurements. In r²SCAN+rVV10, dimers' binding on metals had a median error of 47% (0.09 eV; always guessing the measured median gives 34%), too strong in 6 of 14, with the right sign in 10 of 11 changes over 0.1 eV. Lone atoms' binding, nearly all on metals, had a median error of 26% (0.53 eV; always guessing the measured median gives 15%), too strong in 21 of 26, with the right sign in 48 of 62 changes over 0.1 eV. Whether the flat cluster of six is the lower gave the observed wetting in 50 of 59 pairs, and wrongly said 'wets' in 9 and 'does not wet' in 0, while guessing that metals alone are wetted gets 50. No nitride, silica or passivated face was among these. A search of twice the effort from another seed, on 25 random pairs of this sort, ended over 0.1 eV lower for 8 of 129 structures and as much higher for 1 (by at most 1.2 eV, or 11% of that one's binding against free atoms). It found 6 forms that the first hadn't, and missed 3. With a denser mesh (and a metal one layer thicker) or a wider sheet, the binding per atom of 12 clusters of four against free atoms moved by at most 0.09 eV (2%). Heaped less flat moved by at most 0.11 eV (10% of its mean size), but for one case whose new search missed the lowest heap, by 2.0 eV.", "doubts": ["Some of these results are doubtful; see the notes after them."], "energies_eV": {"binding per atom, against lone adatoms": {"PBEsol": 0.25, "r²SCAN+rVV10": 0.19, "RPBE": 0.26}, "binding of the last atom, against a lone adatom": {"PBEsol": 0.5, "r²SCAN+rVV10": 0.39, "RPBE": 0.52}, "energy per atom over the bulk metal": {"PBEsol": 1.04, "r²SCAN+rVV10": 0.94, "RPBE": 1.08}, "binding per atom, against free atoms": {"PBEsol": 6.66, "r²SCAN+rVV10": 5.82, "RPBE": 5.3}}, "agreement_on_the_sign": {"binding per atom, against lone adatoms": "all 2 methods agree"}, "forms_not_found": {"heaped": "The potentials' search gave no heaped structure, so DFT tried none."}, "reacted_over_the_lowest_intact_in_PBEsol_eV": -1.25, "structures_in_PBEsol": {"surface_cell_ang": [[12.1, 0.0], [0.0, 12.1]], "flat": {"shape": "a line", "raised_atoms": 0, "distances_between_neighbours_ang": [2.64], "each_atom's_nearest_in_the_slab_ang": ["W 2.61, W 2.66, W 2.74, W 2.87", "N 2.03"], "heights_over_the_clean_slab's_highest_atom_but_H_ang": [1.45, 1.59], "largest_move_of_a_slab_atom_but_H_ang": 0.33, "bader_charge_e": 0.77, "atoms'_Hirshfeld_moments_muB": [0.0, 0.0], "moment_of_the_cell_muB": 0.0, "work_function_eV": 3.59, "binding_within_the_cluster_lifted_off_and_frozen_eV": 2.99, "binding_of_that_frozen_cluster_to_the_slab_eV": 10.33, "distance_to_its_periodic_image_ang": 9.6, "atoms_from_its_middle_ang": ["Nb -1.27 -0.36 -0.07", "Nb 1.27 0.36 0.07"], "nearest_slab_atoms_ang": ["N 1.97 -0.44 -1.66", "W 0.11 1.45 -1.82", "W 0.23 -1.76 -1.69", "W -2.74 -1.74 -1.80", "W -2.76 1.22 -1.75", "W 3.27 1.36 -1.72", "N -1.28 -3.34 -1.61"]}, "reacted": {"shape": "a line", "distances_between_neighbours_ang": [2.76], "each_atom's_nearest_in_the_slab_ang": ["W 2.58, W 2.66, W 2.70, W 2.94", "N 1.94"], "heights_over_the_clean_slab's_highest_atom_but_H_ang": [1.43, 1.42], "slab_bonds_parted": {"N–W": 3}, "largest_move_of_a_slab_atom_but_H_ang": 1.86, "bader_charge_e": 0.97, "atoms'_Hirshfeld_moments_muB": [0.0, 0.0], "moment_of_the_cell_muB": 0.0, "work_function_eV": 3.64, "distance_to_its_periodic_image_ang": 9.4, "atoms_from_its_middle_ang": ["Nb 0.13 1.37 0.00", "Nb -0.13 -1.37 0.00"], "nearest_slab_atoms_ang": ["N -0.04 -3.29 -0.34", "W 1.43 2.78 -1.72", "W -1.61 -0.21 -1.77", "W 1.60 -0.14 -1.61", "W -1.58 2.65 -1.65", "W -1.58 -3.42 -1.62", "W 1.38 -3.36 -1.72", "N -0.08 4.32 -1.51", "N 3.14 1.30 -1.46"]}}, "lone_adatom": {"binding_against_the_free_atom_eV": {"PBEsol": 6.41, "r²SCAN+rVV10": 5.63, "RPBE": 5.04}, "in_PBEsol": {"each_atom's_nearest_in_the_slab_ang": ["W 2.60, W 2.60, W 2.66, W 2.66"], "heights_over_the_clean_slab's_highest_atom_but_H_ang": [1.32], "largest_move_of_a_slab_atom_but_H_ang": 0.11, "bader_charge_e": 0.34, "atoms'_Hirshfeld_moments_muB": [0.0], "moment_of_the_cell_muB": 0.0, "work_function_eV": 3.71}}, "free_atom's_unpaired_electrons": {"PBEsol": 5.0, "r²SCAN+rVV10": 5.0, "RPBE": 5.0}, "bulk_metal_cohesive_energy_eV": {"PBEsol": 7.7, "r²SCAN+rVV10": 6.76, "RPBE": 6.39}, "clean_slab_in_PBEsol": {"work_function_eV": 4.0}, "notes_on_the_results": {"doubts": ["With 1 and 2 Nb a reacted structure lies lower in PBEsol, so the intact ones that the energies use are only metastable.", "The program questioned the state or energy of the free atom in PBEsol (fractionally_occupied_shell).", "The clean slab is magnetic in r²SCAN+rVV10, which may be an artefact, and the energies there include whatever of that magnetism the metal quenches."]}, "run_times": ["relaxations with a learned potential, and not DFT, 5 runs (97 to 98 atoms): 1 to 10 s each on one shared H100.", "search for a cluster's structures on the learned potential PET-MAD-S v1.6.0, 2 runs (97 to 98 atoms): 406 to 411 s each on 8 vCPUs (AMD EPYC, Intel Xeon).", "search for a cluster's structures on the learned potential PET-OMat-S v1.0.0, 2 runs (97 to 98 atoms): 138 to 289 s each on 8 vCPUs (Intel Xeon).", "PBEsol points of a first look at a cluster, in the DFT code, 8 runs (97 to 98 atoms): 10 to 11 s each on one H100.", "PBEsol points of a first look at a cluster (first steps chosen on PET-MAD-S v1.6.0, corrected to them), in the DFT code, 4 runs (97 to 98 atoms): 18 to 21 s each on one H100.", "PBEsol points of a first look at a cluster (first steps chosen on PET-OMat-S v1.0.0, corrected to them), in the DFT code, 6 runs (97 to 98 atoms): 17 to 20 s each on one H100.", "PBEsol points that relax a cluster (first steps chosen on PET-OMat-S v1.0.0, corrected to them), in the DFT code, 4 runs (97 to 98 atoms): 14 to 35 s each on one H100.", "PBEsol points that relax a cluster, in the DFT code, 4 runs (97 to 98 atoms): 12 to 29 s each on one H100.", "PBEsol points that relax a cluster, with the search for lower states (first steps chosen on PET-OMat-S v1.0.0, corrected to them), in the DFT code, 4 runs (97 to 98 atoms): 39 to 51 s each on one H100.", "PBEsol points that relax a cluster, with the search for lower states, in the DFT code (98 atoms): 41 s on one H100.", "r²SCAN+rVV10 points that relax a cluster, with the search for lower states (first steps chosen on PET-OMat-S v1.0.0, corrected to them), in the DFT code, 2 runs (97 to 98 atoms): 121 to 136 s each on one H100.", "RPBE points that relax a cluster, with the search for lower states (first steps chosen on PET-OMat-S v1.0.0, corrected to them), in the DFT code, 2 runs (97 to 98 atoms): 56 to 90 s each on one H100.", "PBEsol single points of a cluster lifted off its slab, with the search for lower states, in the DFT code (2 atoms): 11 s on one H100.", "r²SCAN+rVV10 relaxation of a clean slab (96 atoms): 3,989 s on 16 vCPUs (AMD EPYC).", "PBEsol relaxation of a clean slab, 2 runs (96 atoms): 215 to 788 s each on 16 vCPUs (AMD EPYC).", "test of whether clusters break a slab's bonds, on the learned potential PET-MAD-S v1.6.0 (100 atoms): 160 s on 4 vCPUs (AMD EPYC).", "test of whether clusters break a slab's bonds, on the learned potential PET-OMat-S v1.0.0 (100 atoms): 69 s on 4 vCPUs (Intel Xeon).", "drawing of a cluster's random starts, 14 runs (97 to 102 atoms): 2 to 4 s each on 4 vCPUs (AMD EPYC, Intel Xeon).", "RPBE relaxation of a clean slab, 2 runs (96 atoms): 201 to 962 s each on 16 vCPUs (AMD EPYC).", "PBEsol single point of a clean slab, with the search for lower states, in the DFT code (96 atoms): 452 s on 16 vCPUs (AMD EPYC).", "PBEsol states of a free atom in the DFT code (1 atoms): 17 s on 8 vCPUs (AMD EPYC).", "PBEsol relaxation of a bulk metal in the DFT code (1 atoms): 14 s on 8 vCPUs (AMD EPYC).", "r²SCAN+rVV10 single point of a clean slab, with the search for lower states, in the DFT code (96 atoms): 116 s on one H100.", "r²SCAN+rVV10 states of a free atom in the DFT code (1 atoms): 89 s on 8 vCPUs (AMD EPYC).", "r²SCAN+rVV10 relaxation of a bulk metal in the DFT code (1 atoms): 17 s on 8 vCPUs (AMD EPYC).", "RPBE single point of a clean slab, with the search for lower states, in the DFT code (96 atoms): 807 s on 16 vCPUs (AMD EPYC).", "RPBE states of a free atom in the DFT code (1 atoms): 28 s on 8 vCPUs (AMD EPYC).", "RPBE relaxation of a bulk metal in the DFT code (1 atoms): 11 s on 8 vCPUs (AMD EPYC)."]}